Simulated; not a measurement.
{"reaction": "Ir(acac)(cod) + AlH3 → IrH(cod) + AlH2(acac)", "what": "Exchange of ligands in the gas: acac on Ir changes places with H on the Al of AlH3.", "abbreviations": {"acac": "acetylacetonate, C5H7O2", "cod": "1,5-cyclooctadiene, C8H12"}, "about": "One reaction of two uncharged molecules in the gas. The first is a precursor for atomic layer or chemical vapour deposition, a fragment of one or the product of its earlier exchanges, and the other a co-reactant, etchant, by-product or radical that it may meet. Such reactions run where doses overlap, and are only analogues of those on a surface. The reaction was listed by rule, so the same pair may react faster in another way, and its molecules may never have been made. Each is taken as a monomer, though some, such as BH3 and many of Al's, dimerise. Formulas show which atoms are joined, and no multiple bonds.", "method": {"program": "PySCF 2.15.1, in Gaussian basis sets with density fitting. Elements beyond Kr have scalar-relativistic core potentials, and lighter ones no relativity.", "search": "The learned potential OrbMol-v2 searched each molecule's shapes, conformers and spins. It sought the path from random guesses with the bonds half made, and by drawing the free molecules together, and followed each saddle down on both sides. Isomers of one complex are taken to interconvert freely.", "structures": "The lowest few forms of each molecule and the lowest path's saddles were relaxed in ωB97X-D3(BJ), in def2-TZVP with def2-SVP on C and H. So were that path's intermediates, and the reactants' complex and the deepest one where the potential binds them by over 34 kJ/mol, in one whole spin. That functional also gave the harmonic vibrations (by finite differences), the dipoles, the Mayer bond orders and the Hirshfeld charges, whose free atoms are spherical, spin-restricted Hartree–Fock ones.", "energies": "Single points on those structures in def2-TZVPD, with no counterpoise correction. ωB97M-V is the main method, and each molecule has the spin that is lowest in it. Open shells are unrestricted, and so is a singlet saddle, pair's complex or molecule with a partly filled d shell, where ωB97X-D3(BJ) finds that lower. Those states were tested for stability only in that functional, from which the others start. The d⁰ molecules of Cr, Ru and Os were tested too, unless a doubt says otherwise, but are taken as open shells only where all four functionals prefer that by 8 kJ/mol or more, since exact exchange favours it. Other singlet molecules are restricted and untested. r²SCAN has no exact exchange, and usually puts barriers too low. Spin–orbit coupling is left out, but for the levels of free O, OH and halogen atoms, which are from separate first-order PBE0 runs in our DFT code.", "thermal_terms": "Ideal gases at 1 bar, of rigid rotors with unscaled harmonic vibrations, each in one conformer. The entropy of modes under about 100 cm⁻¹ is damped by Grimme's formula. All the methods share these terms.", "rates": "Transition-state theory from the free reactants over each saddle, with Eckart's tunnelling. That is in series with their meeting, as hard spheres 5 Å across, and with the products' parting, by detailed balance with such a meeting (or for a single product, with its falling apart at kT/h). They're forward rates, in the limit of high pressure, with any complex in a steady state. An error of 10 kJ/mol changes one eightfold at 300 °C. The shared entropies' error can be tenfold too, and isn't in the spread."}, "known_errors": ["Against measurements on small molecules, ωB97M-V missed three of our five marks. Its reaction enthalpies are off by 7 kJ/mol on average (8%) in 27 cases with no transition metal, which passed, and by 20 (24%) in 14 with one, which missed. Its 16 rates of abstraction are off threefold on average, which passed. Its 12 other rates are off twentyfold, and their changes between like cases by 106%, which missed. The worst are its only two of transition metals: Ti(NMe2)4 with NH3 is ten million times too slow, for no known reason, and Fe(CO)4 with H2, which changes spin, 20,000 times too fast. Its 20 activation energies are off by 7 kJ/mol (42%), which missed. In that order CCSD(T), which lacks that Ti case, is off by 6%, 16%, elevenfold, eightfold and 21%. Four more cases have no calculated rate. Nearly all the rates are of silanes and germanes, and none is of Mo, W, Ru, Rh or Ir, nor of an exchange between centres, a silylation, an addition to an oxo or a transfer of O.", "In 47 random cases with a rate, most of them small, a separate search from other random starts gave one over ten times higher in 1 (2%), by 300,000 times, and over ten times lower in 2.", "DFT refines only the potential's lowest saddle for a stage, unless that fails. "], "molecules": {"Ir(acac)(cod)": {"spin": "singlet", "reacting_bonds": ["Ir–O 2.06 Å, order 0.44; summed over that group's 2 donor atoms, 0.87"], "charges_e": ["Ir +0.20"], "dipole_D": 1.87, "symmetry_number": 2}, "AlH3": {"spin": "singlet", "reacting_bonds": ["Al–H 1.59 Å, order 0.95"], "charges_e": ["Al +0.49"], "dipole_D": 0.0, "symmetry_number": 6}, "IrH(cod)": {"spin": "singlet", "reacting_bonds": ["Ir–H 1.64 Å, order 0.91"], "charges_e": ["Ir +0.16"], "dipole_D": 2.11, "symmetry_number": 1}, "AlH2(acac)": {"spin": "singlet", "reacting_bonds": ["Al–O 1.84 Å, order 0.69; summed over that group's 2 donor atoms, 1.38"], "charges_e": ["Al +0.41"], "dipole_D": 5.37, "symmetry_number": 2}}, "reaction_enthalpy_at_298_K_kJ_mol": {"ωB97M-V": -61.6, "PW6B95-D3(BJ)": -69.9, "PBE0-D3(BJ)": -66.4, "r²SCAN-D4": -66.7, "range": "8.3 kJ/mol, 13% of their mean size", "signs": "agree"}, "of_which_zero_point_kJ_mol": 6.9, "reaction_entropy_at_298_K_J_mol_K": 37.9, "ωB97M-V_reaction_free_energy_at_1_bar_kJ_mol": {"100 °C": -76.3, "200 °C": -80.8, "300 °C": -85.3, "400 °C": -90.0}, "paths": [{"whole_spin": "singlet", "tries": 96, "path": "The lowest found. A lower one may exist.", "stages": [{"no_barrier": "On the potential the free reactants can fall together into an intermediate with both the old and the new bonds with no barrier. ωB97X-D3(BJ) single points at 16 places on that approach, from +5 to -125 kJ/mol over those molecules in their lowest spins, show none over 4 kJ/mol, though one between two of them wouldn't show, and that functional and basis tend to bind more than ωB97M-V does."}, {"saddle_between": "an intermediate with both the old and the new bonds and the products' complex, by descents on the potential, whose saddle is like this one", "imaginary_mode_cm-1": "59i", "enthalpy_over_the_free_reactants_at_298_K_kJ_mol": {"ωB97M-V": -172.0, "PW6B95-D3(BJ)": -172.9, "PBE0-D3(BJ)": -176.9, "r²SCAN-D4": -175.8, "range": "4.9 kJ/mol, 3% of their mean size", "signs": "agree"}, "of_which_zero_point_kJ_mol": 14.5, "entropy_at_298_K_J_mol_K": -161.4, "parting": ["Ir–O 2.51 Å, order 0.14", "Al–H 1.80 Å, order 0.42"], "forming": ["Ir–H 1.72 Å, order 0.53", "Al–O 1.76 Å, order 0.89; summed over that group's 2 donor atoms, 0.96"], "other_bonds_between_the_two": ["Ir–Al 2.43 Å, order 0.58", "Ir–H 1.72 Å, order 0.48"], "charge_on_the_first_reactants_atoms_e": -0.13, "structure_Å": "Ir 0.00 0.00 0.00; C 0.07 -5.53 0.87; H 0.53 -5.66 -0.12; H -0.89 -6.08 0.86; H 0.72 -5.95 1.64; C -0.22 -4.07 1.10; O -1.02 -3.55 0.19; C 0.32 -3.40 2.17; H 0.99 -3.96 2.82; C 0.01 -2.04 2.54; C 0.75 -1.47 3.74; H 1.80 -1.31 3.46; H 0.74 -2.17 4.58; H 0.30 -0.51 4.03; O -0.82 -1.34 1.95; C -0.74 1.90 -0.62; H -1.77 1.79 -0.97; C -0.54 1.92 0.78; H -1.43 1.79 1.40; C 0.63 2.64 1.45; H 0.29 3.03 2.42; H 0.91 3.52 0.86; C 1.84 1.71 1.67; H 2.78 2.30 1.71; H 1.75 1.23 2.65; C 1.93 0.61 0.63; H 2.52 -0.27 0.95; C 1.81 0.82 -0.77; H 2.29 0.08 -1.42; C 1.66 2.20 -1.39; H 2.21 2.23 -2.35; H 2.14 2.95 -0.74; C 0.18 2.55 -1.64; H -0.11 2.18 -2.63; H 0.03 3.64 -1.65; Al -1.04 -2.06 -0.75; H 0.65 -1.50 -0.51; H -1.64 -0.44 -0.27; H -1.68 -2.44 -2.15"}], "lowest_complexes_found": [{"what": "the products' complex", "enthalpy_over_the_free_reactants_at_298_K_kJ_mol": {"ωB97M-V": -294.4, "PW6B95-D3(BJ)": -296.0, "PBE0-D3(BJ)": -299.4, "r²SCAN-D4": -300.3, "range": "5.9 kJ/mol, 2% of their mean size", "signs": "agree"}, "entropy_at_298_K_J_mol_K": -153.2, "parting": ["Ir–O 3.43 Å, order 0.00", "Al–H 2.03 Å, order 0.25"], "forming": ["Ir–H 1.66 Å, order 0.68", "Al–O 1.86 Å, order 0.69; summed over that group's 2 donor atoms, 1.38"], "other_bonds_between_the_two": ["Ir–Al 2.41 Å, order 0.77", "Ir–H 1.66 Å, order 0.67"], "charge_on_the_first_reactants_atoms_e": -0.03}, {"what": "an intermediate with both the old and the new bonds", "enthalpy_over_the_free_reactants_at_298_K_kJ_mol": {"ωB97M-V": -169.2, "PW6B95-D3(BJ)": -167.7, "PBE0-D3(BJ)": -174.4, "r²SCAN-D4": -174.7, "range": "7.0 kJ/mol, 4% of their mean size", "signs": "agree"}, "entropy_at_298_K_J_mol_K": -138.5, "parting": ["Ir–O 2.41 Å, order 0.16", "Al–H 1.79 Å, order 0.46"], "forming": ["Ir–H 1.72 Å, order 0.46", "Al–O 1.76 Å, order 0.88"], "other_bonds_between_the_two": ["Ir–Al 2.40 Å, order 0.64", "Ir–H 1.72 Å, order 0.50"], "charge_on_the_first_reactants_atoms_e": -0.12}, {"what": "the reactants' complex", "enthalpy_over_the_free_reactants_at_298_K_kJ_mol": {"ωB97M-V": -72.4, "PW6B95-D3(BJ)": -81.0, "PBE0-D3(BJ)": -76.5, "r²SCAN-D4": -79.8, "range": "8.6 kJ/mol, 11% of their mean size", "signs": "agree"}, "entropy_at_298_K_J_mol_K": -152.2, "parting": ["Ir–O 2.03 Å, order 0.51; summed over that group's 2 donor atoms, 1.00", "Al–H 1.60 Å, order 0.91"], "forming": ["Ir–H 3.17 Å, order 0.03", "Al–O 3.16 Å, order 0.00"], "other_bonds_between_the_two": ["Ir–Al 2.65 Å, order 0.48"], "charge_on_the_first_reactants_atoms_e": 0.33}]}], "rates": {"°C": [100, 200, 300, 400], "log10_rate_constant_cm3_per_molecule_and_s": {"ωB97M-V": [-9.4, -9.3, -9.3, -9.3], "PW6B95-D3(BJ)": [-9.4, -9.3, -9.3, -9.3], "PBE0-D3(BJ)": [-9.4, -9.3, -9.3, -9.3], "r²SCAN-D4": [-9.4, -9.3, -9.3, -9.3], "range": [0.0, 0.0, 0.0, 0.0]}, "ωB97M-V_log10_chance_per_collision": [0.0, 0.0, 0.0, 0.0], "ωB97M-V_limited_at_300_°C_by": "the reactants' meeting, so this is only a ceiling, and the need to line up can make the real rate far lower", "ωB97M-V_tunnelling_factor_at_the_highest_saddle": [1.0, 1.0, 1.0, 1.0]}, "doubts": ["Some of these results are doubtful; see the notes after them."], "notes_on_the_results": {"doubts": ["Its highest saddle lies below the free reactants in electronic energy, where transition-state theory overstates the rate.", "At 100 °C and 1 bar a complex's free energy in ωB97M-V is 160 kJ/mol under both the free reactants' and the products'. So once collisions have cooled it the pair can be held there, and the products may come far more slowly than this rate, which counts only free reactants."]}, "run_times": ["search over shapes, conformers and spins, with the learned potential OrbMol-v2 (35 atoms): 185 s on 16 vCPUs (AMD EPYC).", "ωB97X-D3(BJ) relaxations and vibrations, and single points in four functionals, in PySCF (35 atoms): 6,619 s on 16 vCPUs (AMD EPYC).", "search over shapes, conformers and spins, with the learned potential OrbMol-v2, 3 runs (4 to 22 atoms): 13 to 72 s each on 4 vCPUs (AMD EPYC, Intel Xeon).", "ωB97X-D3(BJ) relaxations and vibrations, and single points in four functionals, in PySCF (4 atoms): 15 s on 4 vCPUs (AMD EPYC).", "ωB97X-D3(BJ) relaxations and vibrations, and single points in four functionals, in PySCF, 2 runs (17 to 22 atoms): 460 to 1,686 s each on 8 vCPUs (AMD EPYC).", "search for a reaction's path, with the learned potential OrbMol-v2 (39 atoms): 2,687 s on 16 vCPUs (AMD EPYC).", "ωB97X-D3(BJ) single points along a path, in PySCF (39 atoms): 1,829 s on 32 vCPUs (AMD EPYC).", "ωB97X-D3(BJ) saddle search and vibrations, and single points in four functionals, in PySCF (39 atoms): 8,459 s on 32 vCPUs (Intel Xeon).", "ωB97X-D3(BJ) relaxation of a complex, its vibrations, and single points in four functionals, in PySCF, 3 runs (39 atoms): 7,003 to 9,770 s each on 32 vCPUs (AMD EPYC)."]}